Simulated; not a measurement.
{"material": "P6/mmm TaB₂(10-12) on Pmn2₁ Cu₂MgSiSe₄(010)", "family": "metals on semiconductors and insulators", "design": {"substrate": "Cu2MgSiSe4", "film": "TaB2", "fit": 1}, "method": "One abrupt interface between two stoichiometric slabs in vacuum, at 0 K, with the film strained to the substrate. Indices are on the axes of each space group's standard setting. Each crystal was relaxed beforehand in r²SCAN+rVV10 in VASP. The learned potential PET-MAD ranked its faces and endings, and with D3 chose the arrangement, and but for magnetic metals and some other magnets set the film's thinning and inner displacements and each slab's far face, which DFT holds as they are. r²SCAN+rVV10 in our DFT code (PAW, 480 eV, dipole correction) relaxed up to 6 Å on each side of the interface, and the same atoms of each slab alone, for up to three pairs of endings. The values are those of the pair with the highest work of separation less the cost of its two cuts, which is the potential's less what the bare slabs gain in DFT. Band edges are those of the unstrained bulk crystals in HSE06, plus any spin–orbit shift from r²SCAN in VASP, lined up by the atoms' potentials in each slab's middle, and followed to the interface along any field there.", "check_against_measurements": {"summary": "The barriers were compared with published measurements on 249 pairs, whatever face was measured and with a pair's two barriers related by its measured gap, and were 0.45 eV off for electrons and 0.53 for holes (root mean square), with the largest misses on wide gaps. Their differences between two substrates under one metal beat predicting none, though for electrons only narrowly without the gaps of over 5 eV, but those between two metals on one substrate didn't: they were 0.44 eV off against 0.38, though 70% of those measured at 0.2 eV or more had the right sign. The works were compared with those of 62 pairs, mostly from liquid drops on ceramics or glass and then raised by 28% (the median by which the solid metals' calculated surface energies exceed their liquids' measured surface tensions), and were 0.76 J/m² too high on average, most of all on nitrides, SiC and diamond, and their differences were worse than predicting none (1.04 against 0.54 J/m²). The dipole is unchecked. Where two metals' barriers were calculated to differ by 0.65 eV or more, the measured difference was typically a third of that, so a ranking of metals is the calculation's, and may not hold in real contacts. The 25 electron barriers that were calculated at 0.6 eV or less, with 1.5 eV or more for holes, were 0.5 eV too low on average. About a fifth of the library was added after this comparison: most of its magnets, ordered alloys and semimetals, every crystal of over 24 atoms, and those with Pr, Nd or a noble gas. Eleven electron barriers with those metals, seven of them Cr's, were then 0.77 eV off, or 0.43 without Cr on BN, which was 2.2 eV too low. Three more were stopped unfinished.", "properties": {"electron barrier": {"bar": "missed, with an error in a change of substrate of 0.63 eV, against a bar of 0.40 and 1.31 for predicting no change", "least_change_taken_as_resolved": "0.65 eV"}, "hole barrier": {"bar": "missed, with an error in a change of substrate of 0.80 eV, against a bar of 0.40 and 1.71 for predicting no change", "least_change_taken_as_resolved": "0.8 eV"}}, "failed": {"a barrier's change between two metals on one substrate": "an error of 0.44 eV, against a bar of 0.40 and 0.38 for predicting no change", "work of separation": "an error in a change of 1.04 J/m², against a bar of 0.45 and 0.54 for predicting no change"}}, "known_limit": "Against measurements of liquid metals on crystals with a gap, this method's works of separation did worse than predicting no change. They are those of ideal, clean faces, and can be many times the measured ones, above all on diamond, SiC and nitrides.", "warnings": ["Nothing tests how far the two crystals would react in time, or whether this interface could be grown. Other faces, endings or oxygen contents can give very different values."], "caution": "Some of these results are doubtful; see the notes after them.", "substrate": {"formula": "Cu2MgSiSe4", "space_group": "Pmn2_1", "lattice_lengths_A": [7.916, 6.763, 6.495], "face": "(010)", "cells_in_the_ending": 1, "outer_planes_before_relaxing": "Cu₂Se₂, MgSiSe at 1.1 Å, Se at 1.3 Å", "on_the_relaxed_bare_face": "each element's outermost atom lies at a depth of 0.0 Å for Se, 0.8 Å for Cu, 1.1 Å for Si and 1.3 Å for Mg", "hse06_gap_eV": 2.12, "r2scan_rvv10_gap_without_spin_orbit_coupling_eV": 1.35, "spin_orbit_coupling_included": true, "bare_ionisation_energy_eV": 5.67, "bare_electron_affinity_eV": 3.55}, "film": {"formula": "TaB2", "space_group": "P6/mmm", "lattice_lengths_A": [3.082, 3.082, 3.31], "face": "(10-12)", "cells_in_the_ending": 1, "outer_planes_before_relaxing": "Ta, B at 0.5 Å, B at 0.9 Å, Ta at 1.4 Å", "on_the_relaxed_bare_face": "each element's outermost atom lies at a depth of 0.0 Å for Ta and 0.1 Å for B", "note": "The lattice lengths are the unstrained crystal's, and the bare levels the strained film's.", "bare_work_function_eV": 4.15}, "fit": "5 cells of TaB₂(10-12) on 2 of Cu₂MgSiSe₄(010), with [10-1-1] along [001], in 102.8 Å² and 248 atoms; the film is strained by +3.4% and +2.7% in the plane and −1.0% along its normal", "values": {"electron_barrier_eV": 0.99, "hole_barrier_eV": 1.13, "work_of_separation_J_per_m2": 2.04, "shortest_distance_across_A": 2.08, "interface_dipole_eV": -0.39}, "standard_errors": {}, "definitions": {"electron_barrier_eV": "The substrate's conduction edge less the Fermi level.", "hole_barrier_eV": "The Fermi level less the substrate's valence edge.", "work_of_separation_J_per_m2": "The energy to part the interface into two relaxed slabs, with the film still strained.", "shortest_distance_across_A": "The shortest distance between an atom of the substrate and one of the film.", "interface_dipole_eV": "How far joining raises the film's levels against the substrate's, from where a common vacuum level puts them."}, "search": ["the learned potential PET-MAD, with D3's dispersion, relaxed 32 placings of 2 pairs of endings, and has a work of separation of 2.19 J/m² for this one", "Cu₂MgSiSe₄ ends, before relaxing and in one cell of its face, in Cu₂Se₂, MgSiSe at 1.1 Å, Se at 1.3 Å", "TaB₂ ends, before relaxing and in one cell of its face, in Ta, B at 0.5 Å, B at 0.9 Å, Ta at 1.4 Å"], "other_endings": ["in the same DFT with TaB₂ ending in B, B at 0.5 Å, Ta at 0.9 Å, B at 1.4 Å, which ranks 0.83 J/m² behind: electron barrier 0.92 eV, hole barrier 1.20 eV, dipole +0.50 eV and work of separation 1.24 J/m², with a bare work function of 4.96 eV for TaB₂ and B–Cu nearest across (its joined cell's furthest atom, of Cu, moved 1.05 Å)"], "bonding": "shortest distance across 2.08 Å (B–Cu, the film's atom first); contacts within 1.17 times their covalent radii and 0.7 Å of both atoms' shortest: B–Cu 5.8 per nm² at 2.08–2.48 Å, Ta–Se 9.7 per nm² at 2.51–2.75 Å, Ta–Si 2.9 per nm² at 2.65–2.69 Å, Ta–Cu 3.9 per nm² at 2.75–2.77 Å", "structure": {"cell_A": [[6.495, 0.0, 0.0], [0.0, 15.832, 0.0], [0.0, 0.0, 50.4]], "symbols": "Se Se Cu Cu Se Si Mg Se Se Mg Si Se Cu Cu Se Se Se Se Cu Cu Se Si Mg Se Se Mg Si Se Cu Cu Se Se Se Se Cu Cu Se Si Mg Se Se Mg Si Se Cu Cu Se Se Se Se Cu Cu Se Si Mg Se Se Mg Si Se Cu Cu Se Se Se Se Cu Cu Se Si Mg Se Se Mg Si Se Cu Cu Se Se Se Se Cu Cu Se Si Mg Se Se Mg Si Se Cu Cu Se Se Se Se Cu Cu Se Si Mg Se Se Mg Si Se Cu Cu Se Se Se Se Cu Cu Se Si Mg Se Se Mg Si Se Cu Cu Se Se B B Ta B B Ta B B Ta B B Ta B B Ta B B Ta B B Ta B B Ta B B Ta B B Ta B B Ta B B Ta B B Ta B B Ta B B Ta B B Ta B B Ta B B Ta B B Ta B B Ta B B Ta B B Ta B B Ta B B Ta B B Ta B B Ta B B Ta B B Ta B B Ta B B Ta B B Ta B B Ta B B Ta B B Ta B B Ta B B Ta B B Ta B B Ta B B Ta B B Ta", "substrate_atoms": 128, "positions_from_the_learned_potential_A": [[0.75, 1.83, 6.82], [0.75, 6.09, 6.82], [2.92, 1.98, 7.64], [2.92, 5.93, 7.64], [4.2, 15.83, 7.79], [0.03, 0.0, 7.98], [0.15, 3.96, 8.15], [4.02, 3.96, 8.26], [0.71, 0.0, 10.19], [3.3, 15.83, 10.21], [3.3, 3.96, 10.43], [1.01, 3.96, 10.57], [6.49, 1.95, 11.38], [6.49, 5.96, 11.38], [4.1, 2.12, 11.52], [4.1, 5.8, 11.52], [0.86, 1.84, 13.65], [0.86, 6.08, 13.65], [3.24, 2.0, 13.79], [3.24, 5.91, 13.79], [4.26, 0.0, 14.64], [0.06, 0.0, 14.77], [0.08, 3.96, 14.92], [3.99, 3.96, 14.98], [0.74, 0.0, 16.96], [3.33, 0.0, 17.01], [3.3, 3.96, 17.16], [1.01, 3.96, 17.29], [6.49, 1.95, 18.15], [6.49, 5.96, 18.15], [4.1, 2.12, 18.28], [4.1, 5.8, 18.28], [0.86, 1.84, 20.42], [0.86, 6.08, 20.42], [3.24, 2.0, 20.55], [3.24, 5.91, 20.55], [4.26, 0.0, 21.4], [0.06, 0.0, 21.53], [0.08, 3.96, 21.69], [3.99, 3.96, 21.74], [0.74, 0.0, 23.72], [3.33, 0.0, 23.77], [3.3, 3.96, 23.93], [1.01, 3.96, 24.06], [6.49, 1.95, 24.91], [6.49, 5.96, 24.91], [4.1, 2.12, 25.04], [4.1, 5.8, 25.04], [0.92, 1.82, 27.12], [0.85, 6.16, 27.15], [3.3, 1.88, 27.31], [3.27, 5.8, 27.29], [4.46, 15.82, 28.25], [0.26, 15.81, 28.3], [6.43, 3.94, 28.22], [3.88, 3.81, 28.57], [1.41, 0.28, 30.3], [3.44, 14.42, 30.14], [2.91, 3.72, 30.74], [0.86, 4.6, 30.45], [1.45, 2.34, 32.13], [6.24, 7.41, 32.26], [5.29, 2.38, 32.03], [4.45, 5.74, 31.38], [0.75, 9.74, 6.82], [0.75, 14.0, 6.82], [2.92, 9.89, 7.64], [2.92, 13.85, 7.64], [4.2, 7.91, 7.79], [0.03, 7.92, 7.98], [0.15, 11.87, 8.15], [4.02, 11.87, 8.26], [0.71, 7.92, 10.19], [3.3, 7.92, 10.21], [3.3, 11.87, 10.43], [1.01, 11.87, 10.57], [6.49, 9.87, 11.38], [6.49, 13.88, 11.38], [4.1, 10.04, 11.52], [4.1, 13.71, 11.52], [0.86, 9.75, 13.65], [0.86, 13.99, 13.65], [3.24, 9.92, 13.79], [3.24, 13.83, 13.79], [4.26, 7.92, 14.64], [0.06, 7.92, 14.77], [0.08, 11.87, 14.92], [3.99, 11.87, 14.98], [0.74, 7.92, 16.96], [3.33, 7.92, 17.01], [3.3, 11.87, 17.16], [1.01, 11.87, 17.29], [6.49, 9.87, 18.15], [6.49, 13.88, 18.15], [4.1, 10.04, 18.28], [4.1, 13.71, 18.28], [0.86, 9.75, 20.42], [0.86, 13.99, 20.42], [3.24, 9.92, 20.55], [3.24, 13.83, 20.55], [4.26, 7.92, 21.4], [0.06, 7.92, 21.53], [0.08, 11.87, 21.69], [3.99, 11.87, 21.74], [0.74, 7.92, 23.72], [3.33, 7.92, 23.77], [3.3, 11.87, 23.93], [1.01, 11.87, 24.06], [6.49, 9.87, 24.91], [6.49, 13.88, 24.91], [4.1, 10.04, 25.04], [4.1, 13.71, 25.04], [0.78, 9.84, 27.15], [0.95, 13.94, 27.18], [3.18, 10.02, 27.36], [3.38, 13.76, 27.39], [4.2, 7.93, 28.06], [6.47, 8.0, 28.28], [6.3, 11.9, 28.37], [3.76, 11.87, 28.94], [0.92, 8.3, 30.32], [2.62, 6.56, 29.73], [2.82, 11.97, 31.27], [0.55, 11.97, 30.77], [6.15, 10.44, 32.38], [1.28, 14.2, 31.82], [4.33, 9.01, 31.42], [5.2, 14.97, 32.01], [5.77, 0.86, 43.58], [4.97, 15.11, 43.33], [0.78, 15.11, 42.79], [3.33, 15.11, 42.56], [2.55, 13.53, 42.14], [4.96, 0.86, 41.44], [0.99, 0.86, 41.02], [0.16, 15.11, 40.56], [2.61, 15.11, 40.14], [5.05, 15.11, 39.64], [4.25, 13.53, 39.19], [0.22, 0.87, 38.74], [2.69, 0.87, 38.29], [1.91, 15.12, 37.83], [4.38, 15.11, 37.34], [0.34, 15.12, 36.88], [6.03, 13.54, 36.43], [2.03, 0.87, 35.98], [4.47, 0.85, 35.48], [3.65, 15.1, 35.06], [6.12, 15.07, 34.56], [2.0, 15.09, 34.0], [1.25, 13.49, 33.76], [3.56, 13.47, 33.32], [5.77, 4.03, 43.58], [4.97, 2.45, 43.33], [0.78, 2.45, 42.79], [3.33, 2.45, 42.56], [2.55, 0.87, 42.14], [4.96, 4.03, 41.44], [0.99, 4.03, 41.02], [0.16, 2.45, 40.56], [2.61, 2.45, 40.14], [5.05, 2.45, 39.64], [4.25, 0.87, 39.19], [0.22, 4.03, 38.74], [2.69, 4.03, 38.28], [1.91, 2.45, 37.82], [4.39, 2.45, 37.33], [0.35, 2.45, 36.87], [6.06, 0.86, 36.4], [2.05, 4.03, 35.97], [4.48, 4.03, 35.46], [3.68, 2.44, 35.05], [6.15, 2.46, 34.54], [2.06, 2.45, 34.13], [1.32, 0.84, 33.74], [3.66, 0.82, 33.33], [5.77, 7.2, 43.58], [4.97, 5.61, 43.33], [0.78, 5.61, 42.79], [3.33, 5.61, 42.56], [2.55, 4.03, 42.14], [4.96, 7.2, 41.44], [0.99, 7.2, 41.02], [0.16, 5.61, 40.56], [2.61, 5.61, 40.14], [5.05, 5.61, 39.64], [4.25, 4.03, 39.19], [0.22, 7.2, 38.74], [2.69, 7.19, 38.28], [1.92, 5.61, 37.81], [4.39, 5.61, 37.32], [0.35, 5.61, 36.87], [6.05, 4.02, 36.41], [2.02, 7.2, 35.97], [4.44, 7.2, 35.48], [3.68, 5.61, 35.01], [6.16, 5.63, 34.64], [2.01, 5.62, 33.97], [1.3, 4.04, 33.75], [3.64, 4.0, 33.25], [5.77, 10.36, 43.58], [4.97, 8.78, 43.33], [0.78, 8.78, 42.79], [3.33, 8.78, 42.56], [2.55, 7.2, 42.14], [4.96, 10.36, 41.44], [0.99, 10.36, 41.02], [0.16, 8.78, 40.56], [2.61, 8.78, 40.14], [5.05, 8.78, 39.64], [4.25, 7.2, 39.19], [0.22, 10.36, 38.74], [2.69, 10.36, 38.29], [1.91, 8.77, 37.82], [4.37, 8.78, 37.34], [0.33, 8.78, 36.89], [6.04, 7.19, 36.42], [1.99, 10.36, 36.0], [4.42, 10.37, 35.51], [3.64, 8.8, 35.05], [6.11, 8.8, 34.65], [2.0, 8.79, 34.04], [1.3, 7.21, 33.66], [3.63, 7.25, 33.3], [5.77, 13.53, 43.58], [4.97, 11.95, 43.33], [0.78, 11.95, 42.79], [3.33, 11.95, 42.56], [2.55, 10.36, 42.14], [4.96, 13.53, 41.44], [0.99, 13.53, 41.02], [0.16, 11.95, 40.56], [2.61, 11.95, 40.14], [5.05, 11.95, 39.64], [4.25, 10.36, 39.19], [0.22, 13.53, 38.74], [2.69, 13.53, 38.29], [1.9, 11.95, 37.83], [4.37, 11.95, 37.35], [0.32, 11.95, 36.9], [6.02, 10.37, 36.45], [1.99, 13.55, 35.99], [4.44, 13.53, 35.5], [3.62, 11.96, 35.09], [6.09, 11.93, 34.67], [1.94, 11.93, 34.09], [1.26, 10.36, 33.73], [3.56, 10.43, 33.33]], "relaxed_positions_A": [[0.75, 1.83, 6.82], [0.75, 6.09, 6.82], [2.92, 1.98, 7.64], [2.92, 5.93, 7.64], [4.2, 15.83, 7.79], [0.03, 0.0, 7.98], [0.15, 3.96, 8.15], [4.02, 3.96, 8.26], [0.71, 0.0, 10.19], [3.3, 15.83, 10.21], [3.3, 3.96, 10.43], [1.01, 3.96, 10.57], [6.49, 1.95, 11.38], [6.49, 5.96, 11.38], [4.1, 2.12, 11.52], [4.1, 5.8, 11.52], [0.86, 1.84, 13.65], [0.86, 6.08, 13.65], [3.24, 2.0, 13.79], [3.24, 5.91, 13.79], [4.26, 0.0, 14.64], [0.06, 0.0, 14.77], [0.08, 3.96, 14.92], [3.99, 3.96, 14.98], [0.74, 0.0, 16.96], [3.33, 0.0, 17.01], [3.3, 3.96, 17.16], [1.01, 3.96, 17.29], [6.49, 1.95, 18.15], [6.49, 5.96, 18.15], [4.1, 2.12, 18.28], [4.1, 5.8, 18.28], [0.86, 1.84, 20.42], [0.86, 6.08, 20.42], [3.24, 2.0, 20.55], [3.24, 5.91, 20.55], [4.26, 0.0, 21.4], [0.06, 0.0, 21.53], [0.08, 3.96, 21.69], [3.99, 3.96, 21.74], [0.74, 0.0, 23.72], [3.33, 0.0, 23.77], [3.3, 3.96, 23.93], [1.01, 3.96, 24.06], [6.49, 1.95, 24.91], [6.49, 5.96, 24.91], [4.1, 2.12, 25.04], [4.1, 5.8, 25.04], [0.88, 1.82, 27.13], [0.85, 6.14, 27.13], [3.26, 1.92, 27.29], [3.25, 5.79, 27.28], [4.4, 15.82, 28.2], [0.2, 15.79, 28.27], [6.42, 3.95, 28.27], [3.86, 3.82, 28.62], [1.34, 0.17, 30.29], [3.45, 14.43, 30.13], [2.81, 3.61, 30.75], [0.86, 4.69, 30.48], [1.55, 2.07, 32.03], [6.23, 7.46, 32.3], [5.31, 2.41, 32.08], [4.5, 5.74, 31.48], [0.75, 9.74, 6.82], [0.75, 14.0, 6.82], [2.92, 9.89, 7.64], [2.92, 13.85, 7.64], [4.2, 7.91, 7.79], [0.03, 7.92, 7.98], [0.15, 11.87, 8.15], [4.02, 11.87, 8.26], [0.71, 7.92, 10.19], [3.3, 7.92, 10.21], [3.3, 11.87, 10.43], [1.01, 11.87, 10.57], [6.49, 9.87, 11.38], [6.49, 13.88, 11.38], [4.1, 10.04, 11.52], [4.1, 13.71, 11.52], [0.86, 9.75, 13.65], [0.86, 13.99, 13.65], [3.24, 9.92, 13.79], [3.24, 13.83, 13.79], [4.26, 7.92, 14.64], [0.06, 7.92, 14.77], [0.08, 11.87, 14.92], [3.99, 11.87, 14.98], [0.74, 7.92, 16.96], [3.33, 7.92, 17.01], [3.3, 11.87, 17.16], [1.01, 11.87, 17.29], [6.49, 9.87, 18.15], [6.49, 13.88, 18.15], [4.1, 10.04, 18.28], [4.1, 13.71, 18.28], [0.86, 9.75, 20.42], [0.86, 13.99, 20.42], [3.24, 9.92, 20.55], [3.24, 13.83, 20.55], [4.26, 7.92, 21.4], [0.06, 7.92, 21.53], [0.08, 11.87, 21.69], [3.99, 11.87, 21.74], [0.74, 7.92, 23.72], [3.33, 7.92, 23.77], [3.3, 11.87, 23.93], [1.01, 11.87, 24.06], [6.49, 9.87, 24.91], [6.49, 13.88, 24.91], [4.1, 10.04, 25.04], [4.1, 13.71, 25.04], [0.79, 9.82, 27.13], [0.92, 13.92, 27.15], [3.19, 10.03, 27.37], [3.34, 13.75, 27.36], [4.21, 7.92, 28.05], [6.49, 7.98, 28.28], [6.29, 11.88, 28.36], [3.74, 11.88, 28.95], [0.95, 8.3, 30.32], [2.69, 6.54, 29.77], [2.81, 11.94, 31.3], [0.52, 11.93, 30.77], [6.16, 10.38, 32.41], [1.27, 14.04, 31.77], [4.34, 9.02, 31.44], [5.16, 14.97, 32.04], [5.82, 0.88, 43.6], [5.01, 15.13, 43.34], [0.82, 15.13, 42.8], [3.38, 15.13, 42.58], [2.6, 13.55, 42.15], [5.01, 0.88, 41.45], [1.03, 0.88, 41.04], [0.2, 15.13, 40.58], [2.66, 15.13, 40.15], [5.09, 15.13, 39.66], [4.3, 13.54, 39.21], [0.27, 0.88, 38.76], [2.72, 0.88, 38.31], [1.94, 15.14, 37.85], [4.41, 15.14, 37.37], [0.36, 15.14, 36.9], [6.05, 13.56, 36.44], [2.02, 0.89, 36.03], [4.48, 0.87, 35.48], [3.67, 15.12, 35.09], [6.14, 15.09, 34.6], [1.96, 15.09, 33.91], [1.25, 13.5, 33.79], [3.55, 13.49, 33.35], [5.82, 4.04, 43.6], [5.01, 2.46, 43.34], [0.82, 2.46, 42.8], [3.38, 2.46, 42.58], [2.6, 0.88, 42.15], [5.01, 4.04, 41.45], [1.03, 4.04, 41.04], [0.2, 2.46, 40.58], [2.66, 2.46, 40.15], [5.09, 2.46, 39.66], [4.3, 0.88, 39.21], [0.27, 4.05, 38.76], [2.73, 4.05, 38.31], [1.94, 2.46, 37.85], [4.43, 2.46, 37.36], [0.37, 2.46, 36.9], [6.08, 0.88, 36.41], [2.05, 4.04, 36.04], [4.49, 4.04, 35.48], [3.69, 2.46, 35.07], [6.17, 2.47, 34.57], [2.04, 2.48, 34.08], [1.32, 0.86, 33.77], [3.64, 0.85, 33.37], [5.82, 7.21, 43.6], [5.01, 5.63, 43.34], [0.82, 5.63, 42.8], [3.38, 5.63, 42.58], [2.6, 4.05, 42.15], [5.01, 7.21, 41.45], [1.03, 7.21, 41.04], [0.2, 5.63, 40.58], [2.66, 5.63, 40.15], [5.09, 5.63, 39.66], [4.3, 4.05, 39.21], [0.27, 7.21, 38.76], [2.72, 7.21, 38.3], [1.94, 5.63, 37.85], [4.4, 5.62, 37.36], [0.36, 5.63, 36.88], [6.07, 4.03, 36.42], [2.03, 7.22, 36.01], [4.45, 7.21, 35.52], [3.69, 5.63, 35.04], [6.16, 5.64, 34.68], [1.98, 5.64, 33.96], [1.31, 4.07, 33.79], [3.62, 4.03, 33.28], [5.82, 10.38, 43.6], [5.01, 8.79, 43.34], [0.82, 8.79, 42.8], [3.38, 8.79, 42.58], [2.6, 7.21, 42.15], [5.01, 10.38, 41.45], [1.03, 10.38, 41.04], [0.2, 8.8, 40.58], [2.66, 8.8, 40.15], [5.09, 8.79, 39.66], [4.3, 7.21, 39.21], [0.27, 10.38, 38.76], [2.72, 10.37, 38.31], [1.93, 8.79, 37.85], [4.4, 8.79, 37.38], [0.34, 8.79, 36.9], [6.05, 7.19, 36.45], [2.0, 10.38, 36.05], [4.43, 10.38, 35.53], [3.65, 8.81, 35.09], [6.11, 8.8, 34.69], [1.98, 8.81, 34.06], [1.28, 7.22, 33.7], [3.59, 7.27, 33.33], [5.82, 13.54, 43.6], [5.01, 11.96, 43.34], [0.82, 11.96, 42.8], [3.38, 11.96, 42.58], [2.6, 10.38, 42.15], [5.01, 13.54, 41.45], [1.03, 13.54, 41.04], [0.2, 11.96, 40.58], [2.66, 11.96, 40.15], [5.09, 11.96, 39.66], [4.3, 10.38, 39.21], [0.27, 13.55, 38.76], [2.72, 13.55, 38.31], [1.93, 11.97, 37.86], [4.39, 11.96, 37.38], [0.34, 11.97, 36.91], [6.04, 10.39, 36.46], [2.01, 13.56, 36.04], [4.46, 13.54, 35.51], [3.65, 11.97, 35.11], [6.09, 11.94, 34.71], [1.94, 11.94, 34.11], [1.25, 10.37, 33.75], [3.53, 10.43, 33.36]], "largest_force_eV_per_A": 0.056}, "notes_on_the_results": {"warnings": ["The joined cell has rearranged, moving an atom of Mg in Cu₂MgSiSe₄ by 1.7 Å, and another search could end elsewhere.", "The crystals have begun to react or mix, and the values include that. These atoms have lost at least half of their shortest bonds to their own crystal, and are bonded to the other: 1 Se of Cu₂MgSiSe₄ (from Mg to Ta) and 1 Si of Cu₂MgSiSe₄ (from Se to Ta)."]}, "run_times": ["structure search with the learned potential PET-MAD and D3 (248 atoms): 689 s on 16 vCPUs (AMD EPYC).", "r²SCAN+rVV10 potentials and edges of a bulk crystal in our DFT code (16 atoms): 14 s on 16 vCPUs (AMD EPYC).", "HSE06 band edges of a bulk crystal in our DFT code (16 atoms): 12 s on 16 vCPUs (Intel Xeon).", "r²SCAN+rVV10 relaxation of a slab in our DFT code, 5 runs (120 to 248 atoms): 227 to 2,772 s each on 16 vCPUs (AMD EPYC, Intel Xeon).", "r²SCAN+rVV10 single point of a slab in our DFT code, 2 runs (248 atoms): 455 to 998 s each on 60 vCPUs (Intel Xeon).", "r²SCAN+rVV10 single point of a slab in our DFT code, 3 runs (120 to 128 atoms): 83 to 196 s each on 16 vCPUs (AMD EPYC, Intel Xeon)."]}